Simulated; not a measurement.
{"formula": "Ca3Rh2Au", "space_group": "P4/mmm", "property": "orbital make-up of the electronic states", "method": {"name": "r²SCAN, with Löwdin's projections of the states", "program": "our DFT code", "known_error": "In our tests on 61 crystals, our DFT code and VASP agreed within 0.05 eV on a centre and 1 point on a share nine times in ten, but another choice of orbitals often changes a share by 10 to 60% of itself, and typically moves a centre by 0.1 eV, or by 0.3 for an early metal's d and 0.7 for a metal's p."}, "notes": ["Our DFT code projects the states on free atoms' orbitals, made orthogonal by Löwdin's method, and our own script averages over energy, so counts and shares are approximate.", "A shell's centre is the mean energy of the middle 80% of its filled states, over all its element's atoms, and its marks are the means around their 10% and 90% points. Its count includes its share of the bonds, so a formally empty shell has one too.", "Energies are from the Fermi level, and states are counted down to −12 eV. A shell may have gaps between its marks, so its centre is a mean and needn't be a level. Weight in a distant band can pull a mark far out, and the centre too.", "Densities of states are of both spins, and are converged to about 5%, except beside narrow peaks and in dips. Those at the Fermi level are averaged over about 0.1 eV, so beside a steep edge they take in its tail.", "The rest of the states lies in shells that aren't named, such as most elements' outer s, or in no orbital, as between the atoms. Most metals' empty p shells aren't projected on, so their neighbours' counts and shares take in part of that weight.", "The empty d shell of Ca is projected on for the shares, and not for the counts.", "The d shell of Ca is wide enough to take in part of the neighbours' states, so its weight at the Fermi level can be too high.", "These states are calculated without spin–orbit coupling, which would split Au 5d."], "structure": {"cell": {"a": 3.391, "c": 10.875}, "sites": [["Rh", "2g", 0, 0, 0.3373], ["Au", "1a", 0, 0, 0], ["Ca", "1d", 0.5, 0.5, 0.5], ["Ca", "2h", 0.5, 0.5, 0.1827]], "relaxed_in": "r²SCAN", "starting_structure": "a guess, made by putting other elements into a known structure and scaling its cell"}, "values": {"filled_shells": {"Rh 4d": {"electrons_per_atom": 9.0, "centre_eV": -1.47, "lower_mark_eV": -2.3, "upper_mark_eV": -0.7}, "Au 5d": {"electrons_per_atom": 9.9, "centre_eV": -4.6, "lower_mark_eV": -5.1, "upper_mark_eV": -3.9}}, "states_at_the_fermi_level_per_eV_per_atom": 0.39, "mean_states_per_eV_per_atom_in_ranges_from_the_fermi_level": {"−1.5 to 0 eV": 1.24, "−0.3 to 0 eV": 0.43, "0 to 0.3 eV": 0.32, "0 to 1.5 eV": 0.41}, "shares_at_the_fermi_level_percent": {"Rh 4d": 39, "Ca 3d": 25, "Au 5d": 2, "the rest": 34}, "states_at_the_fermi_level_per_eV_per_atom_of_its_element": {"Rh 4d": 0.45, "Au 5d": 0.037, "Ca 3d": 0.19}}, "ground_state": {"method": "r²SCAN", "program": "our DFT code", "energy_above_hull_meV_per_atom": 86, "magnetic_order": "none"}, "notes_on_the_results": {"notes": ["Within 1.5 eV of the Fermi level the density of states, per eV and atom and averaged over about 0.1 eV, is highest (2.22) at the lower end of that range. Within 1.5 eV of the Fermi level it is lowest (0.28) at +0.35 eV."]}, "run_times": {"this_property": ["Our DFT code, r²SCAN single point with density of states, 2 runs (6 atoms, 484 k-points, 2,166-point k-mesh for the density of states): 25 to 33 s each on 4 vCPUs (AMD EPYC).", "Of these, the runs added for the analysis of the shells (methods run: r²SCAN) used 2.2 vCPU-minutes.", "Of these, the runs added for the analysis of the Fermi level (methods run: r²SCAN) used 1.7 vCPU-minutes.", "A calculation may also rest on runs that weren't added for it."]}}